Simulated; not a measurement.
{"formula": "MnTh2N4", "space_group": "I4/mmm", "property": "effective masses", "method": {"name": "r²SCAN without spin–orbit coupling or phonons, as the bare bands' conductivity masses, averaged over each edge's carriers at 300 K", "program": "The DFT code and BoltzTraP2 26.3.1", "known_error": "We have no test on magnets or on the bands of thorium, whose masses depend strongly on the functional."}, "notes": ["A carrier's mass is the harmonic mean over directions.", "The distance to the next band is the least at one k-point, among the states within 0.1 eV of the edge.", "The moments are held in their order, which a real crystal may have lost at 300 K. Another order, even of nearly the same energy, can halve or double a heavy mass.", "In reality an actinide's 5f bands are much changed by spin–orbit coupling and by correlation, which are left out, so the figures for any edge that is made of them are only a rough guide.", "The remaining notes are on the crystal's structure and ground state.", "r²SCAN can choose the wrong magnetic order, or give one to a crystal that really has none."], "caution": "Some of these results are doubtful; see the notes after them.", "values": {"electron_mass_mₑ": 0.37, "electron_masses_by_direction_mₑ": {"in the ab plane": 0.29, "along c": 0.82}, "electron_density_of_states_mass_mₑ": 0.39, "effective_density_of_conduction_states_at_300_K_per_cm3": 6e+18, "distance_to_the_next_conduction_band_of_its_spin_eV": 0.75, "hole_mass_mₑ": 0.49, "hole_masses_by_direction_mₑ": {"in the ab plane": 2.9, "along c": 0.19}, "hole_density_of_states_mass_mₑ": 2.9, "effective_density_of_valence_states_at_300_K_per_cm3": 1.2e+20, "distance_to_the_next_valence_band_of_its_spin_eV": 0.21}, "structure": {"cell": {"a": 3.81, "c": 12.493}, "sites": [["Mn", "2a", 0, 0, 0], ["Th", "4e", 0, 0, 0.3607], ["N", "4c", 0, 0.5, 0], ["N", "4e", 0, 0, 0.1713]], "relaxed_in": "r²SCAN", "starting_structure": "a guess, made by putting other elements into another crystal's structure, and relaxing or resizing it with learned potentials"}, "ground_state": {"method": "r²SCAN", "program": "dft", "energy_above_hull_meV_per_atom": 0, "magnetic_order": "antiferromagnetic"}, "notes_on_the_results": {"notes": ["The gap of these bands, 0.15 eV, is well under HSE06's, 0.56, but HSE06 can overstate the gaps of such compounds, so either may be the nearer.", "The real crystal may be a metal, without these band edges.", "The magnetic cell is twice as large as the crystal's primitive cell. That folds the bands, so the next band can be the same one, brought from another wavevector.", "The remaining notes are on the crystal's structure and ground state.", "Calculated moments can open a gap as narrow as this crystal's in one that is really a metal, as r²SCAN's do in TaSe₂, though a real gap may also be wider."]}, "run_times": {"this_property": ["r²SCAN single point with band energies, 7 runs (14 atoms, 200 k-points, spin-polarised): from 15 s (bands at 62 k-points) to 55 s (bands at 320 k-points) on 16 vCPUs (Intel Xeon), summing to 3.3 min.", "BoltzTraP2, band interpolation and Boltzmann transport (14 atoms, 8 bands, 790 irreducible k-points): 23 s on 4 vCPUs (AMD EPYC).", "Together these used 55 vCPU-minutes."]}}